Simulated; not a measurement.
{"property": "cleavage with guests", "host": "Ru", "host_structure": "hcp", "plane": "(0 0 0 1)", "guest": "Fe on Ru sites", "coverage": "3.95 per nm², which is 1 in 4 of the plane's own cells", "series": ["The cleavage of hcp Ru on (0 0 0 1), with guests on Ru sites, 1 in 4 cells", "The cleavage of hcp Ru on (0 0 0 1), with Fe on Ru sites"], "definition": "The guests lie in an ordered sheet at the cut. The work of separation is the energy to part the crystal at a cut, per unit area, and so is the sum of the two new faces' energies. The rigid one moves the two sides apart with no atom relaxed, and the traction is its slope with the opening. The relaxed work's change for each guest is the guest's energy on the new face less that in the crystal, which is the segregation energy in Rice and Wang's theory of embrittlement. A negative one weakens the crystal. The number of guests is fixed, as in a fast fracture, and every cell is neutral. The relaxed work takes them from their lowest form in the crystal to their lowest on a face, and the rigid one parts the crystal as it has relaxed around them. The rigid values are those of one cut. The cut one layer further along, or one that leaves the guests on the other half, can be weaker. Other defects of the same atoms in the crystal, such as an interstitial guest beside a vacancy, weren't searched, and may be lower. The z axis is the plane's normal, so a slab's upper face is (0 0 0 1).", "method": "r²SCAN in VASP 6.6.1 (a patched build), on 32 sites that are 17.0 Å thick, in a cell of 5.41 × 5.41 Å at 60°, with about 12.5 Å of vacuum once they're apart. The learned potential PET-MAD ranked the plane's cuts, of which r²SCAN's lowest was taken, and searched the clean faces for a reconstruction in this cell. It then relaxed the guest from the faces' outermost Ru sites, and from each sort of Ru site in the crystal, in 22 relaxations. r²SCAN relaxed the lowest forms, and every value and structure here is DFT's. In the crystal the plane's lattice and the cell's lean were held, and its height relaxed on the coarser mesh, so the traction at no opening isn't quite zero. The guest started from 9 and 3 μB, which VASP spreads over all its valence electrons, so that its d shell gets under half. In the guest's relaxations, the host's own atoms were given moments only on a face whose clean form has some. Proposed forms in which a layer peels off, or a whole dense plane of a clean face slides onto other sites, were left out, since in a metastable crystal they begin another phase. The slab's middle, with 8 of its atoms, was held as in the crystal. The rest was relaxed on 25 k-points, and the energy is on 75 k-points, with Methfessel–Paxton smearing of 0.16 eV and, where its faces differ, a dipole correction. A relaxation had that only if the slab has a gap and its two vacuum levels differ by over 1 eV. The closed cell has the same points in the plane, and its cut was opened by lengthening its third vector, with fewer points along that as it opens, which can move the curve's tail by up to 3% of the work. All values are from plane waves to 600 eV and the PAW datasets Ru_sv_GW and Fe_sv_GW. Stresses were corrected for the basis's Pulay stress. Moments, parallel on each face, were tried on any d elements among the atoms that lose bonds. A magnetic state is given if it's over 4 meV lower, so where moments are just setting in, a traction can be too high by a few per cent of the peak. PBEsol, RPBE and r²SCAN+rVV10 repeated the key energies, and the traction at r²SCAN's peak, as single points on its structures, strained to their own lattices, but for r²SCAN+rVV10, which is on r²SCAN's. The other functionals had the starting moments of r²SCAN's magnetic states, and tried no others. Bader's charges are from critic2. Neighbours are listed out to 3.22 Å, or to 1.22 times the nearest one's distance if that is more, and gaps are those on the k-mesh. There is no spin–orbit coupling, zero-point motion or temperature.", "known_errors": "On the cases calculated so far, the main method missed its check against published measurements, most of them taken from abstracts or at second hand: against solutes' measured enthalpies of segregation to elements' surfaces, the sign was right in 63 of 69. The size was off by 85% (0.33 eV) at the median of 30, and typically 1.7 times the measured one, and the order was right in 87% of the pairs whose measurements differ by over 30%. In a few tests, a finer k-mesh, a thicker slab or single points in a second code, our DFT code, moved a guest's change in the relaxed work by about 0.01 eV, or under 1% of its cell's work. A harder search of 9 random cases moved none by over 0.01 eV. Those forms are included, but a face, or a guest on a site, may have a lower one too. The changes in the rigid work and the traction depend far more on the guest's form, and on how it lies to the cut: with N in AlN, two equally low forms give the first as 0.0 and −1.0 eV. ", "doubts": ["Some of these results are doubtful; see the notes after them."], "change_in_the_relaxed_work_eV_per_guest": {"r2SCAN": -0.46, "PBEsol": -0.2, "RPBE": -0.3, "r2SCAN+rVV10": -0.48}, "agreement_on_that_change": "The methods agree on the sign. They span 0.28 eV, or 78% of their mean size.", "change_in_the_relaxed_work_percent": {"r2SCAN": -5.1, "PBEsol": -2.1, "RPBE": -3.8, "r2SCAN+rVV10": -4.7}, "change_in_the_rigid_work_eV_per_guest": {"r2SCAN": -0.55, "PBEsol": -0.24, "RPBE": -0.36, "r2SCAN+rVV10": -0.58}, "change_in_the_peak_traction_percent": {"r2SCAN": -6.1, "PBEsol": -2.9, "RPBE": -4.9, "r2SCAN+rVV10": -5.9}, "agreement_on_the_traction's_change": "The methods agree on the sign. They span 3.2 percentage points, or 65% of their mean size.", "relaxed_work_of_separation_J_per_m2": {"with_guests": {"r2SCAN": 5.44, "PBEsol": 6.0, "RPBE": 4.68, "r2SCAN+rVV10": 6.22}, "clean": {"r2SCAN": 5.74, "PBEsol": 6.12, "RPBE": 4.87, "r2SCAN+rVV10": 6.53}}, "peak_traction_GPa": {"with_guests": {"r2SCAN": 37.2, "PBEsol": 40.9, "RPBE": 33.2, "r2SCAN+rVV10": 39.5}, "clean": {"r2SCAN": 39.6, "PBEsol": 42.1, "RPBE": 34.9, "r2SCAN+rVV10": 42.0}}, "cut": {"bonds_broken_in_the_cell": "12 Ru–Ru of 2.64 Å", "outermost_atoms": "4 Ru on both faces", "gap_between_its_atomic_planes_ang": 2.13}, "perfect_crystal_r2SCAN": {"space_group": "P6_3/mmc (194)", "conventional_cell_to_which_the_indices_refer": {"a_ang": 2.704, "c_ang": 4.26, "gamma": 120.0}, "atoms": [{"element": "Ru", "neighbours_ang": "6 Ru at 2.641, 6 Ru at 2.704", "bader_charge_e": 0.0}]}, "guest_in_the_crystal_r2SCAN": {"distance_from_the_cut's_middle_ang": 1.06, "neighbours_ang": "6 Ru at 2.631, 6 Ru at 2.704", "bader_charge_e": 0.48, "moment_muB": 2.78, "expansion_along_the_normal_on_the_coarser_mesh_ang": -0.07, "that_on_the_finer_mesh_estimated_from_its_remaining_stress_ang": -0.01, "starts_on_the_coarser_mesh": [{"start": "one of the search's, from 9 μB on the guest", "ended": "as the one given"}, {"start": "one of the search's, from 3 μB on the guest", "energy_eV": 0.0}], "structure": {"cell_ang": [[5.408, 0.0, 0.0], [2.704, 4.684, 0.0], [0.0, 0.0, 16.971]], "atoms_ang": ["Ru -1.352 -0.771 1.064", "Ru -1.352 0.781 3.175", "Ru -1.352 -0.780 5.304", "Ru -1.352 0.781 7.425", "Ru -1.352 -0.780 9.546", "Ru -1.352 0.781 11.674", "Ru -1.352 -0.771 13.786", "Ru -0.008 1.556 1.064", "Ru -0.001 3.123 3.180", "Ru 0.000 1.561 5.304", "Ru 0.000 3.123 7.425", "Ru 0.000 1.561 9.546", "Ru -0.001 3.123 11.670", "Ru -0.008 1.556 13.786", "Ru -0.008 3.127 15.910", "Ru 1.352 -0.781 1.057", "Ru 1.352 0.779 3.180", "Ru 1.352 -0.781 5.295", "Ru 1.352 0.780 7.425", "Ru 1.352 -0.781 9.554", "Ru 1.352 0.779 11.670", "Ru 1.352 -0.781 13.793", "Ru 1.352 0.771 15.910", "Ru 2.713 1.556 1.064", "Ru 2.705 3.123 3.180", "Ru 2.705 1.561 5.304", "Ru 2.704 3.123 7.425", "Ru 2.705 1.561 9.546", "Ru 2.705 3.123 11.670", "Ru 2.713 1.556 13.786", "Ru 2.712 3.127 15.910", "Fe -1.352 0.781 15.910"]}}, "guest_on_a_face_r2SCAN": {"face": "upper", "height_over_the_host's_outermost_atom_ang": 0.03, "neighbours_ang": "3 Ru at 2.590, 6 Ru at 2.704", "bader_charge_e": 0.47, "moment_muB": 3.12, "work_function_eV": {"upper_face": 4.87, "lower_face": 5.0}, "moment_muB_per_cell": 2.29, "starts_on_the_coarser_mesh": [{"start": "one of the search's, from 9 μB on the guest", "ended": "as the one given"}, {"start": "one of the search's, from 3 μB on the guest", "energy_eV": 0.0}], "structure": {"cell_ang": [[5.408, 0.0, 0.0], [2.704, 4.684, 0.0], [0.0, 0.0, 27.4]], "atoms_ang": ["Ru -1.351 -0.782 6.338", "Ru -1.351 0.780 8.385", "Ru -1.351 -0.781 10.517", "Ru -1.351 0.780 12.641", "Ru -1.351 -0.781 14.771", "Ru -1.351 0.780 16.894", "Ru -1.351 -0.764 19.016", "Ru 0.002 1.561 6.338", "Ru 0.000 3.123 8.379", "Ru 0.001 1.561 10.517", "Ru 0.001 3.122 12.641", "Ru 0.001 1.561 14.771", "Ru -0.007 3.127 16.884", "Ru -0.013 1.553 19.016", "Ru 0.006 3.119 21.068", "Ru 1.353 -0.781 6.340", "Ru 1.353 0.779 8.379", "Ru 1.353 -0.781 10.518", "Ru 1.353 0.780 12.641", "Ru 1.353 -0.781 14.771", "Ru 1.353 0.771 16.884", "Ru 1.353 -0.781 19.032", "Ru 1.353 0.786 21.068", "Ru 2.705 1.561 6.338", "Ru 2.706 3.123 8.379", "Ru 2.705 1.561 10.517", "Ru 2.705 3.122 12.641", "Ru 2.705 1.561 14.771", "Ru 2.713 3.127 16.884", "Ru 2.720 1.553 19.016", "Ru 2.700 3.119 21.068", "Fe -1.351 0.780 21.095"]}}, "clean_slab_r2SCAN": {"work_function_eV": 4.99, "largest_move_from_the_crystal's_sites_ang": 0.09}, "rigid_opening_with_guests_r2SCAN": {"columns": ["opening_ang", "energy_J_per_m2", "traction_GPa", "largest_moment_muB"], "rows": ["0 | 0.0 | -0.56 | 2.78", "0.25 | 0.442 | 30.2 | 2.99", "0.45 | 1.122 | 36.7 | 3.07", "0.54 | 1.454 | 37.2 | 3.09", "0.65 | 1.859 | 36.7 | 3.12", "0.9 | 2.724 | 32.3 | 3.15", "1.4 | 4.032 | 20.4 | 3.18", "2.2 | 5.07 | 7.42 | 3.18", "apart | 5.571 | – | 3.17"]}, "rigid_opening_clean_r2SCAN": {"columns": ["opening_ang", "energy_J_per_m2", "traction_GPa"], "rows": ["0 | 0.0 | 0.15", "0.25 | 0.514 | 33.9", "0.45 | 1.261 | 39.5", "0.5 | 1.456 | 39.6", "0.65 | 2.04 | 38.6", "0.9 | 2.95 | 34.0", "1.4 | 4.334 | 21.6", "2.2 | 5.421 | 7.57", "apart | 5.916 | –"]}, "notes_on_the_results": {"doubts": ["From either of two starts, a single point for PBEsol's value kept under half the moments of the state that it repeats, so it may be another magnetic state's."]}, "run_times": ["r²SCAN relaxation of the crystal, in VASP (2 atoms): 491 s on 16 vCPUs (AMD EPYC).", "a search of cuts and their faces on the learned potential PET-MAD (8 atoms): 147 s on 16 vCPUs (AMD EPYC).", "r²SCAN relaxation of a slab, in VASP (8 atoms): 353 s on 16 vCPUs (AMD EPYC).", "r²SCAN trial of moments, in VASP (8 atoms): 485 s on 16 vCPUs (AMD EPYC).", "r²SCAN relaxation of a slab, from a shake, in VASP (8 atoms): 817 s on 16 vCPUs (AMD EPYC).", "a search of faces in a wider cell on the learned potential PET-MAD (32 atoms): 318 s on 16 vCPUs (AMD EPYC).", "r²SCAN relaxation of a slab, in VASP, 4 runs (32 atoms): 569 to 8,363 s each on 32 vCPUs (AMD EPYC, Intel Xeon).", "r²SCAN trial of moments, in VASP (32 atoms): 3,075 s on 32 vCPUs (AMD EPYC).", "r²SCAN relaxation of a slab, from a shake, in VASP (32 atoms): 7,187 s on 32 vCPUs (AMD EPYC).", "a search of a guest's sites on the learned potential PET-MAD (32 atoms): 80 s on 16 vCPUs (AMD EPYC).", "r²SCAN single point of the closed cell, in VASP, 3 runs (32 atoms): 388 to 2,996 s each on 32 vCPUs (AMD EPYC, Intel Xeon).", "r²SCAN single point of a slab, in VASP, 4 runs (32 atoms): 1,122 to 6,798 s each on 32 vCPUs (AMD EPYC, Intel Xeon).", "r²SCAN single point of a partly opened cut, in VASP, 14 runs (32 atoms): 675 to 4,981 s each on 32 vCPUs (AMD EPYC, Intel Xeon).", "PBEsol relaxation of the crystal, in VASP (2 atoms): 73 s on 16 vCPUs (AMD EPYC).", "PBEsol single point of the closed cell, in VASP, 3 runs (32 atoms): 603 to 2,619 s each on 32 vCPUs (AMD EPYC).", "PBEsol single point of a slab, in VASP, 4 runs (32 atoms): 513 to 2,512 s each on 32 vCPUs (AMD EPYC).", "PBEsol single point of a partly opened cut, in VASP, 2 runs (32 atoms): 635 to 2,789 s each on 32 vCPUs (AMD EPYC, Intel Xeon).", "RPBE relaxation of the crystal, in VASP (2 atoms): 80 s on 16 vCPUs (AMD EPYC).", "RPBE single point of the closed cell, in VASP, 2 runs (32 atoms): 591 to 2,067 s each on 32 vCPUs (AMD EPYC).", "RPBE single point of a slab, in VASP, 4 runs (32 atoms): 513 to 2,421 s each on 32 vCPUs (AMD EPYC, Intel Xeon).", "RPBE single point of a partly opened cut, in VASP, 2 runs (32 atoms): 788 to 2,403 s each on 32 vCPUs (AMD EPYC).", "r²SCAN+rVV10 single point of the closed cell, in VASP, 2 runs (32 atoms): 766 to 2,642 s each on 32 vCPUs (AMD EPYC).", "r²SCAN+rVV10 single point of a slab, in VASP, 4 runs (32 atoms): 769 to 3,242 s each on 32 vCPUs (AMD EPYC, Intel Xeon).", "r²SCAN+rVV10 single point of a partly opened cut, in VASP, 2 runs (32 atoms): 1,291 to 2,645 s each on 32 vCPUs (AMD EPYC, Intel Xeon).", "r²SCAN relaxation of the crystal with its guest, in VASP, 3 runs (32 atoms): 2,309 to 4,289 s each on 32 vCPUs (AMD EPYC, Intel Xeon)."]}